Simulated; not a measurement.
{"material": "amorphous Mg₅₉Si₄₁ oxynitride with 10% N", "family": "silicate, aluminate and oxynitride glasses", "design": {"Al": 0, "Mg": 59, "Sr": 0, "La": 0, "Y": 0, "Sc": 0, "Ta": 0, "Ti": 0, "nitrogen": 10}, "nominal_atomic_percent": {"Mg": 25.18, "Si": 17.5, "O": 51.59, "N": 5.73}, "method": "One small cell of this glass, which a learned potential quenched from the melt. r²SCAN in the DFT code relaxed the atoms without spin, in a cell whose volume the potential had set, and HSE06 was run on the result. A gap lies between a cell's highest filled and lowest empty levels at Γ, so tail and defect states count. The formation energy is from the elements' crystals and O₂ and N₂ molecules, with no correction. The quench is many orders of magnitude faster than any real melt's, and the glass has no hydrogen or pores, so a deposited film may be denser or lighter. This composition may crystallise, unmix or lose nitrogen when it is really melted.", "check_against_measurements": "None of these values has been checked against measurements.", "atoms_in_the_cell": {"Mg": 20, "N": 4, "O": 40, "Si": 13}, "shows_crystalline_order": false, "formation_energy_ev_per_atom": -2.717, "r2scan_gap_ev": 3.451, "hse06_gap_ev": 4.356, "relaxation": {"converged": true, "steps": 11, "energy_change_ev": -0.098, "largest_force_left_ev_per_angstrom": 0.021}, "structure_from_the_learned_potential": {"cubic_cell_side_angstrom": 9.718, "positions_angstrom": {"Mg": [[7.729, 0.388, 0.929], [4.274, 5.433, 0.344], [1.3, 5.374, 8.334], [8.02, 9.65, 7.468], [3.276, 3.195, 7.937], [1.465, 0.594, 1.925], [7.761, 4.741, 4.164], [3.548, 6.096, 5.832], [3.989, 1.549, 0.871], [8.853, 3.826, 7.229], [1.629, 1.465, 6.741], [0.616, 6.966, 1.954], [5.488, 2.757, 5.866], [3.095, 2.06, 4.222], [8.964, 7.331, 9.042], [4.83, 0.141, 6.158], [5.916, 7.594, 9.52], [8.004, 4.638, 0.483], [4.236, 8.489, 2.316], [8.492, 9.603, 3.957]], "N": [[2.583, 4.598, 4.645], [1.429, 5.094, 2.127], [6.754, 3.57, 7.363], [2.791, 7.193, 3.483]], "O": [[7.572, 8.755, 5.596], [1.228, 2.244, 4.92], [0.593, 8.803, 3.165], [9.648, 8.385, 7.454], [2.506, 8.897, 7.963], [9.325, 1.716, 7.75], [3.636, 1.896, 6.292], [4.448, 4.94, 7.183], [1.718, 8.935, 5.575], [5.042, 7.86, 5.602], [4.789, 2.527, 9.076], [1.254, 7.415, 0.093], [1.926, 6.609, 6.897], [0.267, 3.276, 0.368], [2.917, 0.174, 3.48], [9.332, 4.36, 5.226], [7.467, 8.657, 9.146], [6.112, 5.612, 9.123], [5.407, 0.356, 1.871], [6.226, 0.99, 7.385], [5.829, 4.173, 4.513], [1.399, 3.832, 6.993], [2.633, 4.404, 9.563], [6.808, 6.203, 6.542], [8.427, 6.484, 1.474], [0.016, 0.685, 0.595], [1.957, 1.775, 8.738], [5.028, 2.658, 2.541], [7.785, 8.736, 2.43], [9.063, 5.364, 8.582], [7.157, 6.714, 4.002], [3.931, 7.297, 9.52], [5.366, 1.159, 4.547], [5.762, 7.235, 1.754], [2.937, 9.401, 0.879], [7.565, 1.498, 3.125], [7.329, 2.136, 9.681], [6.897, 4.551, 2.241], [2.356, 2.441, 1.79], [4.181, 5.075, 2.426]], "Si": [[2.629, 8.261, 9.48], [2.021, 8.616, 3.982], [7.25, 7.241, 2.364], [1.422, 8.123, 6.976], [1.697, 3.796, 1.109], [5.971, 1.338, 3.053], [6.04, 5.099, 7.551], [1.194, 3.85, 5.324], [5.486, 4.185, 2.927], [6.617, 7.444, 5.458], [0.395, 1.818, 9.21], [2.66, 5.484, 3.206], [6.294, 2.273, 8.451]]}}, "structure_relaxed_by_dft": {"cubic_cell_side_angstrom": 9.718, "positions_angstrom": {"Mg": [[7.723, 0.425, 0.936], [4.237, 5.443, 0.301], [1.272, 5.342, 8.3], [8.045, 9.603, 7.521], [3.227, 3.142, 7.979], [1.486, 0.558, 1.938], [7.799, 4.751, 4.115], [3.509, 6.098, 5.762], [4.014, 1.571, 0.862], [8.855, 3.794, 7.197], [1.645, 1.364, 6.794], [0.616, 6.946, 1.941], [5.233, 3.099, 5.84], [3.104, 1.956, 4.313], [8.906, 7.25, 9.105], [4.987, 0.271, 6.143], [5.892, 7.603, 9.525], [8.035, 4.412, 0.455], [4.268, 8.524, 2.408], [8.502, 9.666, 3.961]], "N": [[2.631, 4.444, 4.624], [1.417, 5.074, 2.137], [6.759, 3.581, 7.312], [2.781, 7.103, 3.624]], "O": [[7.599, 8.823, 5.595], [1.213, 2.144, 4.962], [0.618, 8.758, 3.156], [9.587, 8.254, 7.485], [2.396, 8.915, 7.99], [9.347, 1.645, 7.782], [3.617, 1.877, 6.367], [4.495, 4.888, 7.017], [1.614, 8.912, 5.601], [5.1, 7.964, 5.528], [4.805, 2.55, 9.053], [1.257, 7.382, 0.105], [1.94, 6.582, 6.887], [0.271, 3.254, 0.366], [2.931, 0.085, 3.538], [9.363, 4.308, 5.192], [7.461, 8.651, 9.201], [6.042, 5.633, 9.073], [5.403, 0.392, 1.927], [6.292, 0.942, 7.502], [5.829, 4.304, 4.424], [1.386, 3.782, 6.99], [2.611, 4.388, 9.549], [6.817, 6.277, 6.553], [8.444, 6.549, 1.46], [0.017, 0.674, 0.627], [1.974, 1.751, 8.778], [5.114, 2.743, 2.394], [7.766, 8.81, 2.448], [9.043, 5.292, 8.593], [7.222, 6.756, 3.995], [3.917, 7.298, 9.447], [5.259, 1.393, 4.517], [5.771, 7.282, 1.77], [2.953, 9.37, 0.9], [7.555, 1.552, 3.156], [7.346, 2.265, 9.697], [6.953, 4.586, 2.186], [2.366, 2.421, 1.787], [4.173, 5.103, 2.368]], "Si": [[2.606, 8.25, 9.488], [2.002, 8.55, 4.032], [7.281, 7.301, 2.356], [1.368, 8.074, 6.999], [1.69, 3.773, 1.11], [5.962, 1.443, 3.048], [6.057, 5.123, 7.512], [1.205, 3.761, 5.327], [5.522, 4.257, 2.842], [6.661, 7.495, 5.438], [0.416, 1.782, 9.232], [2.657, 5.41, 3.226], [6.316, 2.307, 8.435]]}}, "run_times": ["a learned potential's quench at 7 K/ps in LAMMPS, 4 melts to a run, 4 runs (396 to 403 atoms): 5,246 to 5,516 s each on 4 vCPUs (AMD EPYC).", "a learned potential's quench of 6 small cells in LAMMPS (80 atoms): 216 s on 4 vCPUs (AMD EPYC).", "r²SCAN relaxation, 6 runs (77 to 82 atoms): 23 to 71 s each on 16 vCPUs (Intel Xeon).", "r²SCAN single point, 6 runs (77 to 82 atoms): 8 to 14 s each on 16 vCPUs (Intel Xeon).", "HSE06 single point, 6 runs (77 to 82 atoms): 23 to 40 s each on 16 vCPUs (Intel Xeon)."]}